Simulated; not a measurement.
{"series": "Defects on a site of C in 4H-SiC, at the charge 0", "what_changes": "the guest", "about": "These values are gathered from the members' own records, and the series may have further members that aren't given here. A pair of members is compared in the methods that have both. The methods disagree on it if two put it in opposite orders, each by more than any stated margin, and it's otherwise too close to tell if one is within that margin. Signs are counted likewise. A percentage is null where the mean size is within the margin. Agreement between methods doesn't show that they're right.", "quantities": [{"quantity": "the relaxation volume, in Å³", "methods_and_checks": ["Plane-wave PAW DFT, from supercells' stresses, with each method on its own lattice. Against measurements, and as a share of their mean size, HSE06 missed the volumes of 12 dopants in Si, Ge, GaAs and diamond by 20% on average, the pressure shifts of 16 levels in Si, Ge, GaAs and InP by 19%, and the traceless dipoles of 6 defects in Si and diamond by 26%, with every clear sign right. Most of those levels' shifts are largely the band's own. No other host was checked, and so no oxide or nitride."], "members": [{"member": "Al on a site of C", "note": "The search met a lower arrangement of the same atoms, as another defect or with the host rebuilt, so this one is only metastable.", "HSE06": 18.2, "DD-r²SCAN": 18.5, "r²SCAN": 18.7}, {"member": "B on a site of C", "HSE06": 4.8, "DD-r²SCAN": 4.8, "r²SCAN": 4.8}, {"member": "Be on a site of C", "note": "The search met a lower arrangement of the same atoms, as another defect or with the host rebuilt, so this one is only metastable.", "HSE06": 9.2, "DD-r²SCAN": 9.3, "r²SCAN": 9.4}, {"member": "F on a site of C", "HSE06": 6.1, "DD-r²SCAN": 6.3, "r²SCAN": 6.5}, {"member": "O on a site of C", "HSE06": 2.5, "DD-r²SCAN": 2.6, "r²SCAN": 2.8}, {"member": "S on a site of C", "HSE06": 11.1, "DD-r²SCAN": 11.2, "r²SCAN": 11.2}, {"member": "Se on a site of C", "HSE06": 14.6, "DD-r²SCAN": 14.8, "r²SCAN": 14.9}, {"member": "Si on a site of C", "HSE06": 15.5, "DD-r²SCAN": 15.7, "r²SCAN": 15.8}, {"member": "a vacancy of C", "HSE06": -2.1, "DD-r²SCAN": -1.8, "r²SCAN": -1.7}], "agreement": {"margin": 0.7, "all methods": {"on_each_member's_sign": {"agree": 9, "disagree": 0}, "on_each_pair's_order": {"agree": 36, "disagree": 0}}, "DD-r²SCAN against HSE06": {"on_each_member's_sign": {"agree": 9, "disagree": 0}, "on_each_pair's_order": {"agree": 36, "disagree": 0}, "mean_difference": 0.167, "mean_absolute_difference_as_percent_of_the_mean_size": 1.8, "mean_absolute_difference_in_changes_between_members_as_percent_of_their_mean_size": 1.5}, "r²SCAN against HSE06": {"on_each_member's_sign": {"agree": 9, "disagree": 0}, "on_each_pair's_order": {"agree": 36, "disagree": 0}, "mean_difference": 0.278, "mean_absolute_difference_as_percent_of_the_mean_size": 3.0, "mean_absolute_difference_in_changes_between_members_as_percent_of_their_mean_size": 2.3}}}]}